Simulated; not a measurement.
{"series": "Adsorption of trimethylsilyl compounds, Me3SiX, on GaN(0001), with OH on three in four of the top Ga atoms and H₂O on the rest", "what_changes": "the group X", "about": "These values are gathered from the members' own records, and the series may have further members that aren't given here. A pair of members is compared in the methods that have both. The methods disagree on it if two put it in opposite orders, each by more than any stated margin, and it's otherwise too close to tell if one is within that margin. Signs are counted likewise. A percentage is null where the mean size is within the margin. Agreement between methods doesn't show that they're right.", "quantities": [{"quantity": "adsorption energy, in eV", "methods_and_checks": ["Plane-wave PAW DFT, with one adsorbate in a periodic slab's cell. A learned potential proposed the poses, r²SCAN+rVV10 relaxed the best, and the other functionals took its lowest structure, which they relaxed again on metals and left as it was elsewhere, so another form may be lower in them. Each value is for the lowest structure found in which the adsorbate stays whole, counted from the clean slab and the free adsorbate, and is negative for binding. A member that reacted in every start, or in effect in its lowest structure, is missing. Reactions weren't searched for and no barrier was calculated, so a member with no remark on a lower product may be only metastable too. Members can also differ in their cell, as each one's coverage shows, and unlike surfaces in their slab's thickness and in how fully they're ended."], "members": [{"member": "SiHMe3", "note": "1.0 per nm²; no bond to the surface; counted from a metastable form of the clean slab; its class is unchecked against measurements", "r²SCAN+rVV10": -0.36, "rev-vdW-DF2": -0.3, "RPBE-D3": -0.35, "HSE06-D3": -0.4, "ωB97M-V": -0.38}, {"member": "SiMe4", "note": "1.0 per nm²; no bond to the surface; counted from a metastable form of the clean slab; its class is unchecked against measurements", "r²SCAN+rVV10": -0.38, "rev-vdW-DF2": -0.33, "RPBE-D3": -0.36, "HSE06-D3": -0.42, "ωB97M-V": -0.39}, {"member": "SiMe3Cl", "note": "1.0 per nm²; hydrogen-bonded; counted from a metastable form of the clean slab; the search also met a lower product of a reaction, at -1.34 eV in r²SCAN+rVV10; its class is unchecked against measurements", "r²SCAN+rVV10": -0.45, "rev-vdW-DF2": -0.39, "RPBE-D3": -0.41, "HSE06-D3": -0.48, "ωB97M-V": -0.46}, {"member": "SiMe3(NMe2)", "note": "1.0 per nm²; hydrogen-bonded; counted from a metastable form of the clean slab; the search also met a lower product of a reaction, at -0.91 eV in r²SCAN+rVV10; its class is unchecked against measurements", "r²SCAN+rVV10": -0.67, "rev-vdW-DF2": -0.57, "RPBE-D3": -0.59, "HSE06-D3": -0.67, "ωB97M-V": -0.66}, {"member": "SiMe3(NHSiMe3)", "note": "1.0 per nm²; hydrogen-bonded; counted from a metastable form of the clean slab; its class is unchecked against measurements", "r²SCAN+rVV10": -0.63, "rev-vdW-DF2": -0.5, "RPBE-D3": -0.59, "HSE06-D3": -0.67, "ωB97M-V": -0.66}], "agreement": {"margin": 0.05, "all methods": {"on_each_member's_sign": {"agree": 5, "disagree": 0}, "on_each_pair's_order": {"agree": 7, "disagree": 0, "too_close_to_tell": 3}}, "rev-vdW-DF2 against r²SCAN+rVV10": {"on_each_member's_sign": {"agree": 5, "disagree": 0}, "on_each_pair's_order": {"agree": 8, "disagree": 0, "too_close_to_tell": 2}, "mean_difference": 0.08, "mean_absolute_difference_as_percent_of_the_mean_size": 16.1, "mean_absolute_difference_in_changes_between_members_as_percent_of_their_mean_size": 23.0}, "RPBE-D3 against r²SCAN+rVV10": {"on_each_member's_sign": {"agree": 5, "disagree": 0}, "on_each_pair's_order": {"agree": 7, "disagree": 0, "too_close_to_tell": 3}, "mean_difference": 0.038, "mean_absolute_difference_as_percent_of_the_mean_size": 7.6, "mean_absolute_difference_in_changes_between_members_as_percent_of_their_mean_size": 18.4}, "HSE06-D3 against r²SCAN+rVV10": {"on_each_member's_sign": {"agree": 5, "disagree": 0}, "on_each_pair's_order": {"agree": 8, "disagree": 0, "too_close_to_tell": 2}, "mean_difference": -0.03, "mean_absolute_difference_as_percent_of_the_mean_size": 6.0, "mean_absolute_difference_in_changes_between_members_as_percent_of_their_mean_size": 10.3}, "ωB97M-V against r²SCAN+rVV10": {"on_each_member's_sign": {"agree": 5, "disagree": 0}, "on_each_pair's_order": {"agree": 8, "disagree": 0, "too_close_to_tell": 2}, "mean_difference": -0.012, "mean_absolute_difference_as_percent_of_the_mean_size": 3.2, "mean_absolute_difference_in_changes_between_members_as_percent_of_their_mean_size": 10.3}}}]}